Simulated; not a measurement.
{"formula": "Mn3Zn22", "space_group": "C2/m", "property": "plasma frequency and Fermi velocity", "method": {"name": "r²SCAN", "program": "The DFT code and BoltzTraP2 26.3.1", "known_error": "In our tests on 28 metals, its plasma frequencies missed the measured ones by 13% in the median and were mostly too high, most of all in the magnets Fe and FeSn, at 1.7 and 2.6 times the measured."}, "notes": ["BoltzTraP2 interpolated the bands from 3496 irreducible k-points. The sums over the Fermi surface are at 300 K, without spin–orbit coupling. The plasma frequency is Drude's, unscreened. All electrons are taken to have one mean free path λ, which isn't calculated. Correlations that make electrons heavier are left out.", "These are the figures of the magnetic order that is given, and can change much with that order.", "The remaining notes are on the crystal's structure and ground state.", "r²SCAN can give a metal moments that are too large, or that the real one lacks, and can choose the wrong order."], "values": {"plasma_frequency_eV": 3.66, "rms_fermi_velocity_1e5_m_per_s": 5.43, "resistivity_times_mean_free_path_1e-16_ohm_m2": 21.7, "lowest_plasma_frequency_eV": 2.86, "highest_plasma_frequency_eV": 4.02, "resistivity_times_mean_free_path_along_best_axis_1e-16_ohm_m2": 18.4, "resistivity_times_mean_free_path_along_worst_axis_1e-16_ohm_m2": 33.8, "spin_polarisation_of_current_percent": 15}, "structure": {"cell": {"a": 13.317, "b": 7.51, "c": 7.708, "beta": 110.4}, "sites": [["Mn", "2a", 0, 0, 0], ["Mn", "4i", 0.3476, 0, 0.5601], ["Zn", "4h", 0, 0.3166, 0.5], ["Zn", "4i", 0.0221, 0, 0.6756], ["Zn", "4i", 0.1718, 0, 0.2856], ["Zn", "4i", 0.316, 0, 0.8792], ["Zn", "4i", 0.3555, 0, 0.2257], ["Zn", "8j", 0.0417, 0.2943, 0.1855], ["Zn", "8j", 0.1593, 0.1802, 0.9712], ["Zn", "8j", 0.1905, 0.1867, 0.601]], "relaxed_in": "r²SCAN", "starting_structure": "a guess, made by putting other elements into another crystal's structure, and relaxing or resizing it with learned potentials"}, "ground_state": {"method": "r²SCAN", "program": "dft", "energy_above_hull_meV_per_atom": 21, "magnetic_order": "ferrimagnetic"}, "notes_on_the_results": {"notes": ["The plasma frequency is 4.02 eV along b, 3.97 along [10−1] and 2.86 at 24° from the normal to the ab plane, with a root mean square of 3.66.", "The resistivity times λ is 18.4 × 10⁻¹⁶ Ω m² along b, 18.5 along [10−1] and 33.8 at 24° from the normal to the ab plane, with a harmonic mean of 21.7.", "The mean plasma frequency is 2.77 eV for the majority spin and 2.38 eV for the minority spin, which add in squares. In these sums the two spins have 0.12 and 0.13 states per eV and atom, with root-mean-square velocities of 6.06 and 4.83 × 10⁵ m/s. With one relaxation time, the current's spin polarisation is 15%, in favour of the majority spin."]}, "run_times": {"this_property": ["r²SCAN single point with band energies, 16 runs (25 atoms, 245 k-points, spin-polarised): from 2.0 min (bands at 60 k-points) to 6.8 min (bands at 320 k-points) on 16 vCPUs (Intel Xeon), summing to 72 min.", "BoltzTraP2, band interpolation and Boltzmann transport, 4 runs (25 atoms): from 5 s (16 bands, 60 irreducible k-points) to 15 s (18 bands, 1,214 irreducible k-points) on 4 vCPUs (AMD EPYC), summing to 33 s.", "BoltzTraP2, band interpolation and Boltzmann transport (25 atoms, 19 bands, 3,496 irreducible k-points): 39 s on 32 vCPUs (Intel Xeon).", "Together these used 20 vCPU-hours."]}}